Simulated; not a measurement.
{"formula": "RaSrN4", "space_group": "C2", "property": "orbital make-up of the electronic states", "method": {"name": "r²SCAN, with Löwdin's projections of the states", "program": "our DFT code", "known_error": "In our tests on 61 crystals, our DFT code and VASP agreed within 0.05 eV on a centre and 1 point on a share nine times in ten, but another choice of orbitals often changes a share by 10 to 60% of itself, and typically moves a centre by 0.1 eV, or by 0.3 for an early metal's d and 0.7 for a metal's p."}, "notes": ["Our DFT code projects the states on free atoms' orbitals, made orthogonal by Löwdin's method, and our own script averages over energy, so counts and shares are approximate.", "A shell's centre is the mean energy of the middle 80% of its filled states, over all its element's atoms, and its marks are the means around their 10% and 90% points. Its count includes its share of the bonds, so a formally empty shell has one too.", "What a shell has below the lowest energy that is counted, as in the 2s bands of N, O and F, is left out, so its count can be short.", "Energies are from the Fermi level, and states are counted down to −12 eV. A shell may have gaps between its marks, so its centre is a mean and needn't be a level. Weight in a distant band can pull a mark far out, and the centre too.", "Densities of states are of both spins, and are converged to about 5%, except beside narrow peaks and in dips. Those at the Fermi level are averaged over about 0.1 eV, so beside a steep edge they take in its tail.", "The rest of the states lies in shells that aren't named, such as most elements' outer s, or in no orbital, as between the atoms. Most metals' empty p shells aren't projected on, so their neighbours' counts and shares take in part of that weight.", "The empty d shells of Ra and Sr are projected on for the shares, and not for the counts.", "The d shells of Ra and Sr are wide enough to take in part of the neighbours' states, so their weight at the Fermi level can be too high.", "The values leave out spin–orbit coupling.", "The remaining notes are on the crystal's structure and ground state.", "Nearly all the compounds of Ra from which the hull is built are copies of like elements' compounds, so a missing competing phase is likelier than usual."], "caution": "The crystal's structure or ground state is in some doubt; see the notes after the results.", "structure": {"cell": {"a": 6.869, "b": 4.497, "c": 7.222, "beta": 106.2}, "sites": [["Ra", "2a", 0, 0, 0], ["Sr", "2b", 0, 0.4076, 0.5], ["N", "4c", 0.1985, 0.8413, 0.6799], ["N", "4c", 0.2051, 0.5529, 0.2271]], "relaxed_in": "r²SCAN", "starting_structure": "a guess, made by putting other elements into another crystal's structure, with its cell estimated from like compounds, by learned potentials and a fit to DFT's volumes"}, "values": {"filled_shells": {"N 2p": {"electrons_per_atom": 3.6, "centre_eV": -5.62, "lower_mark_eV": -8.2, "upper_mark_eV": -0.8}}, "states_at_the_fermi_level_per_eV_per_atom": 0.25, "mean_states_per_eV_per_atom_in_ranges_from_the_fermi_level": {"−1.5 to 0 eV": 0.4, "−0.3 to 0 eV": 0.3, "0 to 0.3 eV": 0.096, "0 to 1.5 eV": 0.38}, "shares_at_the_fermi_level_percent": {"N 2p": 86, "Ra 6d": 5, "Sr 4d": 4, "the rest": 5}, "states_at_the_fermi_level_per_eV_per_atom_of_its_element": {"Ra 6d": 0.079, "Sr 4d": 0.059, "N 2p": 0.32}}, "ground_state": {"method": "r²SCAN", "program": "our DFT code", "energy_above_hull_meV_per_atom": 33, "magnetic_order": "antiferromagnetic"}, "notes_on_the_results": {"notes": ["Within 1.5 eV of the Fermi level the density of states, per eV and atom and averaged over about 0.1 eV, is highest (0.66) at +1.10 eV. It stays above half of that from +0.48 to +1.43 eV. Within 1.5 eV of the Fermi level it is lowest (0.077) at +0.20 eV.", "The remaining notes are on the crystal's structure and ground state.", "Only some starts reach its moments, and DFT often gives such a metal moments that the real one lacks, so this one's may not be real."]}, "run_times": {"this_property": ["Our DFT code, r²SCAN single point with density of states, 2 runs (12 atoms, 240 k-points, 1,500-point k-mesh for the density of states, spin-polarised): 2.0 to 2.6 min each on 16 vCPUs (Intel Xeon).", "Of these, the runs added for the analysis of the shells (methods run: r²SCAN) used 32 vCPU-minutes.", "Of these, the runs added for the analysis of the Fermi level (methods run: r²SCAN) used 42 vCPU-minutes.", "A calculation may also rest on runs that weren't added for it."]}}